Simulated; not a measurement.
{"series": "Pairs of Ge on a site of Al with a defect on a site of N in wurtzite AlN, at the charge 0", "what_changes": "the partner", "about": "These values are gathered from the members' own records, and the series may have further members that aren't given here. A pair of members is compared in the methods that have both. The methods disagree on it if two put it in opposite orders, each by more than any stated margin, and it's otherwise too close to tell if one is within that margin. Signs are counted likewise. A percentage is null where the mean size is within the margin. Agreement between methods doesn't show that they're right.", "quantities": [{"quantity": "the relaxation volume, in Å³", "methods_and_checks": ["Plane-wave PAW DFT, from supercells' stresses, with each method on its own lattice. Against measurements, and as a share of their mean size, HSE06 missed the volumes of 12 dopants in Si, Ge, GaAs and diamond by 20% on average, the pressure shifts of 16 levels in Si, Ge, GaAs and InP by 19%, and the traceless dipoles of 6 defects in Si and diamond by 26%, with every clear sign right. Most of those levels' shifts are largely the band's own. No other host was checked, and so no oxide or nitride."], "members": [{"member": "C on a site of N", "HSE06": 4.1, "DD-r²SCAN": 4.0, "r²SCAN": 4.2}, {"member": "O on a site of N", "HSE06": 5.5, "DD-r²SCAN": 5.4, "r²SCAN": 5.8}, {"member": "S on a site of N", "HSE06": 17.5, "DD-r²SCAN": 17.3, "r²SCAN": 17.9}, {"member": "a vacancy of N", "HSE06": 1.6, "DD-r²SCAN": 1.5, "r²SCAN": 1.8}], "agreement": {"margin": 0.7, "all methods": {"on_each_member's_sign": {"agree": 4, "disagree": 0}, "on_each_pair's_order": {"agree": 6, "disagree": 0}}, "DD-r²SCAN against HSE06": {"on_each_member's_sign": {"agree": 4, "disagree": 0}, "on_each_pair's_order": {"agree": 6, "disagree": 0}, "mean_difference": -0.125, "mean_absolute_difference_as_percent_of_the_mean_size": 1.7, "mean_absolute_difference_in_changes_between_members_as_percent_of_their_mean_size": 0.6}, "r²SCAN against HSE06": {"on_each_member's_sign": {"agree": 4, "disagree": 0}, "on_each_pair's_order": {"agree": 6, "disagree": 0}, "mean_difference": 0.25, "mean_absolute_difference_as_percent_of_the_mean_size": 3.5, "mean_absolute_difference_in_changes_between_members_as_percent_of_their_mean_size": 2.0}}}]}